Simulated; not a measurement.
{"what": "One Ar atom of 75 eV hits a monolayer of MoS₂, along the normal, as an ion from a plasma would", "aimed_at": "a point 0.1 Å from the middle of the widest gap between the top atoms", "series": "Other records change one of the energy, the projectile, the angle, the aim and the surface.", "method": "Born–Oppenheimer dynamics on r²SCAN forces from plane-wave PAW DFT in VASP, at a cutoff of 400 eV, with the PAW files S_GW, Mo_sv_GW and Ar_GW, the Γ point, Gaussian smearing of 0.08 eV and no dipole correction. Our script moved the atoms by velocity Verlet, with a varying time step. The slab was relaxed in r²SCAN, to forces of 0.01 eV/Å, and starts at rest, with no thermal or zero-point motion. The Ar arrives as a neutral atom with 75 eV far from the surface, and stands for an ion that has been neutralised on its way in. Atoms over 7.1 Å to the side of the first contact have a weak friction, which takes up what would have spread sideways, unless the projectile has touched them or they're off their sites. Spin-polarised states are tried as atoms come loose. They're also tried every 70 steps while a bond is broken. If a trial's state is lower, and the atom or group that gains the moment is loose, that gets the difference back as motion, having been pulled back by too high a state. Otherwise the difference is lost. Whatever comes clear of the slab is taken out of the cell, and its energy is corrected for the rest of its way by calculating it and the slab apart. The run ends 60 fs after the last atom had 1 eV or was on its way out, or at a limit of time or steps. It goes on for up to 510 fs after the hardest collision while a halogen, or a projectile heavier than He, is driven in and most of the energy is potential, since it may then rebound. If a bond has changed, or the slab has gained or lost an atom, it's then relaxed with its back held, which is a sudden quench.", "surface": "The sheet has the bulk crystal's lattice, and hangs free. For this impact it was repeated sideways, to 2.25 times the area. The cell is Mo₃₆S₇₂, over 314 Å², and 3.1 Å thick.", "known_errors": "This is one trajectory, and no yield or mean. The first collision changes smoothly with the aim and the energy, but what leaves and what damage stays can change wholly with a shift of a few tenths of an Å, as a real surface's vibrations would bring. The surface is undamaged, where one under a plasma is soon disordered. The electrons stay in their ground state, so an ion's neutralisation energy and any heating of the electrons are left out. Along the part of its path that lies no more than 1 Å outside the slab, Lindhard and Scharff's formula puts the projectile's loss to them at 5.1 eV (7% of its energy), which is only a rough guide for so slow an atom. The usual cells' sizes and frictions were tested with the learned potential NEP89 and a ZBL repulsion, on 780 impacts of Ar at 25 to 75 eV on 13 surfaces, against cells of about 800 to 1,500 atoms, which for the amorphous ones were wider but no deeper. The projectile's fate was the same in 97%, and the energy that it kept differed by a mean 0.4% of the impact's. Where either cell lost an atom off its top, both lost as many in about 70%. The counts of broken bonds differed by 28% of their mean. The sheet has no substrate, which would stiffen it, and could catch or send back what passes through. This sort of impact hasn't been checked against measurements.", "depths": "Depths count down from the host's top, which is the highest atom of its own elements in the slab at rest, outside any loose molecule, and are negative above that. Bonds are judged by distance.", "first_atoms_near_the_line_of_flight_in_r²SCAN": [{"atom": "S", "depth_Å": 0.0, "off_the_line_by_Å": 1.73, "bonded_to": "3 Mo", "its_shortest_bond_Å": 2.4, "Bader_charge_e": -0.65}, {"atom": "S", "depth_Å": 0.0, "off_the_line_by_Å": 1.87, "bonded_to": "3 Mo", "its_shortest_bond_Å": 2.4, "Bader_charge_e": -0.65}, {"atom": "S", "depth_Å": 0.0, "off_the_line_by_Å": 1.9, "bonded_to": "3 Mo", "its_shortest_bond_Å": 2.4, "Bader_charge_e": -0.65}, {"atom": "Mo", "depth_Å": 1.56, "off_the_line_by_Å": 1.77, "bonded_to": "6 S", "its_shortest_bond_Å": 2.4, "Bader_charge_e": 1.29}], "outcome_in_r²SCAN": "The Ar goes right through the slab, and keeps 49.99 eV (66.7% of its energy). Nothing else leaves within 384 fs. No bond is left broken or new.", "the_trajectory_in_r²SCAN": {"fs": 384, "steps": 161, "its_closest_approaches_Å": {"Mo": 1.86, "S": 1.84}, "what_came_clear": [{"what": "Ar", "through": "the back", "clear_after_fs": 63, "kinetic_energy_far_away_eV": 49.99, "degrees_from_the_normal": 1, "turned_by_degrees": 1, "cost_of_the_rest_of_its_way_when_taken_out_eV": 0.03}], "greatest_kinetic_energy_of_one_of_the_slab's_atoms_eV": {"S": {"in_the_trajectory": 2.51, "from_a_head-on_collision_of_two_free_atoms": 74.1}, "Mo": {"in_the_trajectory": 1.49, "from_a_head-on_collision_of_two_free_atoms": 62.26}}, "where_the_energy_is_at_the_end_eV": {"the_motion_of_all_that_left": 49.99, "the_motion_of_all_that_stayed": 9.02, "potential_energy": 13.15, "taken_up_by_friction": 2.66, "lost_by_the_total's_error": 0.18}, "some_steps": {"columns": ["fs", "the projectile's depth, Å", "its kinetic energy, eV", "its nearest atom, Å", "the slab's kinetic energy, eV", "the potential energy, eV"], "rows": [[0.7, -3.27, 75.02, "S 3.70", 0.0, -0.02], [4.1, -2.62, 74.86, "S 3.14", 0.0, 0.15], [7.5, -1.97, 73.8, "S 2.63", 0.0, 1.21], [11.0, -1.32, 69.88, "S 2.19", 0.07, 5.08], [14.6, -0.68, 61.37, "S 1.90", 0.63, 13.07], [18.5, -0.03, 53.13, "S 1.85", 2.62, 19.31], [22.6, 0.62, 49.68, "Mo 2.03", 5.15, 20.19], [31.3, 1.91, 43.0, "Mo 1.93", 6.92, 25.11], [40.5, 3.21, 40.27, "S 1.93", 11.58, 23.19], [53.7, 5.16, 49.73, "S 3.03", 10.83, 14.46], [62.1, 6.46, 50.02, "S 4.05", 7.07, 17.95], [102.3, null, null, null, 10.79, 14.17], [354.3, null, null, null, 8.72, 13.68]]}}, "the_hardest_collision": {"about": "The step with the greatest force on the projectile, before anything had left. Its potential energy counts from the slab at rest and the projectile far away, and is a single point in each method on r²SCAN's structures.", "fs": 14.6, "depth_Å": -0.68, "nearest_atom": "S", "distance_Å": 1.9, "r²SCAN_force_eV_per_Å": 15.6, "the_projectile's_kinetic_energy_eV": 61.37, "potential_energy_eV": {"r²SCAN": 13.06, "r²SCAN+rVV10": 12.88, "PBEsol": 11.9, "RPBE": 13.35}, "the_methods'_spread": "1.45 eV, which is 2% of the impact's energy"}, "starting_structure": {"about": "36 atoms at and beneath the first contact, relaxed in r²SCAN. All places are in Cartesian Å, with x and y from the aim, and z from the host's top. The line of flight crosses x = y = 0 at z = -1.56.", "cell": [[-19.039, 0.0, 0.0], [-9.52, -16.488, 0.0], [0.0, 0.0, 17.1]], "r²SCAN_gap_on_these_k-points_eV": 1.78, "atoms": ["S 1.49 0.88 0.00", "S -0.09 -1.87 0.00", "S -1.68 0.88 0.00", "S 3.08 -1.87 0.00", "S -0.09 3.63 0.00", "S -3.27 -1.87 0.00", "S 4.67 0.88 0.00", "S 3.08 3.63 0.00", "S 1.49 -4.61 0.00", "S -3.27 3.63 0.00", "S -1.68 -4.61 0.00", "S -4.85 0.88 0.00", "Mo 1.49 -0.95 -1.56", "Mo -0.09 1.80 -1.56", "Mo -1.68 -0.95 -1.56", "Mo 3.08 1.80 -1.56", "Mo -0.09 -3.70 -1.56", "Mo -3.27 1.80 -1.56", "Mo 4.67 -0.95 -1.56", "Mo 1.49 4.55 -1.56", "Mo 3.08 -3.70 -1.56", "Mo -1.68 4.55 -1.56", "Mo -3.27 -3.70 -1.56", "Mo -4.85 -0.95 -1.56", "S 1.49 0.88 -3.11", "S -0.09 -1.87 -3.11", "S -1.68 0.88 -3.11", "S 3.08 -1.87 -3.11", "S -0.09 3.63 -3.11", "S -3.27 -1.87 -3.11", "S 4.67 0.88 -3.11", "S 3.08 3.63 -3.11", "S 1.49 -4.61 -3.11", "S -3.27 3.63 -3.11", "S -1.68 -4.61 -3.11", "S -4.85 0.88 -3.11"]}, "run_times": ["r²SCAN relaxation in VASP (108 atoms): 1,553 s on 32 vCPUs (AMD EPYC).", "single points of a free atom or molecule in VASP, in several spin states (r²SCAN) (1 atoms): 32 s on 16 vCPUs (AMD EPYC).", "a leg of a r²SCAN trajectory in VASP, 3 runs (109 atoms): 6,526 to 7,328 s each on 32 vCPUs (AMD EPYC).", "single points in VASP (r²SCAN, r²SCAN+rVV10, PBEsol, RPBE), 2 runs (108 to 109 atoms): 1,070 to 1,114 s each on 32 vCPUs (AMD EPYC, Intel Xeon).", "single points of a free atom or molecule in VASP, in several spin states (r²SCAN, r²SCAN+rVV10, PBEsol, RPBE) (1 atoms): 54 s on 16 vCPUs (AMD EPYC).", "r²SCAN single point in VASP, with Bader's charges by critic2 (108 atoms): 309 s on 32 vCPUs (AMD EPYC)."]}